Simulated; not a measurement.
{"reaction": "Cu(P(CH3)3)(acac) + H → Cu(CH3C(O)CHC(CH2)O)(P(CH3)3) + H2", "what": "Abstraction in the gas: H takes H from C.", "abbreviations": {"acac": "acetylacetonate, C5H7O2"}, "about": "One reaction of two uncharged molecules in the gas. The first is a precursor for atomic layer or chemical vapour deposition, a fragment of one or the product of its earlier exchanges, and the other a co-reactant, etchant, by-product or radical that it may meet. Such reactions run where doses overlap, and are only analogues of those on a surface. The reaction was listed by rule, so the same pair may react faster in another way, and its molecules may never have been made. Each is taken as a monomer, though some, such as BH3 and many of Al's, dimerise. Formulas show which atoms are joined, and no multiple bonds.", "method": {"program": "PySCF 2.15.1, in Gaussian basis sets with density fitting. Elements beyond Kr have scalar-relativistic core potentials, and lighter ones no relativity.", "search": "The learned potential OrbMol-v2 searched each molecule's shapes, conformers and spins. It sought the path from random guesses with the bonds half made, and by drawing the free molecules together, and followed each saddle down on both sides. Isomers of one complex are taken to interconvert freely.", "structures": "The lowest few forms of each molecule and the lowest path's saddles were relaxed in ωB97X-D3(BJ), in def2-TZVP with def2-SVP on C and H. So were that path's intermediates, and the reactants' complex and the deepest one where the potential binds them by over 34 kJ/mol, in one whole spin. That functional also gave the harmonic vibrations (by finite differences), the dipoles, the Mayer bond orders and the Hirshfeld charges, whose free atoms are spherical, spin-restricted Hartree–Fock ones.", "energies": "Single points on those structures in def2-TZVPD, with no counterpoise correction. ωB97M-V is the main method, and each molecule has the spin that is lowest in it. Open shells are unrestricted, and so is a singlet saddle, pair's complex or molecule with a partly filled d shell, where ωB97X-D3(BJ) finds that lower. Those states were tested for stability only in that functional, from which the others start. The d⁰ molecules of Cr, Ru and Os were tested too, unless a doubt says otherwise, but are taken as open shells only where all four functionals prefer that by 8 kJ/mol or more, since exact exchange favours it. Other singlet molecules are restricted and untested. r²SCAN has no exact exchange, and usually puts barriers too low. Spin–orbit coupling is left out, but for the levels of free O, OH and halogen atoms, which are from separate first-order PBE0 runs in our DFT code.", "thermal_terms": "Ideal gases at 1 bar, of rigid rotors with unscaled harmonic vibrations, each in one conformer. The entropy of modes under about 100 cm⁻¹ is damped by Grimme's formula. All the methods share these terms.", "rates": "Transition-state theory from the free reactants over each saddle, with Eckart's tunnelling. That is in series with their meeting, as hard spheres 5 Å across, and with the products' parting, by detailed balance with such a meeting (or for a single product, with its falling apart at kT/h). They're forward rates, in the limit of high pressure, with any complex in a steady state. An error of 10 kJ/mol changes one eightfold at 300 °C. The shared entropies' error can be tenfold too, and isn't in the spread."}, "known_errors": ["Against measurements on small molecules, ωB97M-V missed three of our five marks. Its reaction enthalpies are off by 7 kJ/mol on average (8%) in 27 cases with no transition metal, which passed, and by 20 (24%) in 14 with one, which missed. Its 16 rates of abstraction are off threefold on average, which passed. Its 12 other rates are off twentyfold, and their changes between like cases by 106%, which missed. The worst are its only two of transition metals: Ti(NMe2)4 with NH3 is ten million times too slow, for no known reason, and Fe(CO)4 with H2, which changes spin, 20,000 times too fast. Its 20 activation energies are off by 7 kJ/mol (42%), which missed. In that order CCSD(T), which lacks that Ti case, is off by 6%, 16%, elevenfold, eightfold and 21%. Four more cases have no calculated rate. Nearly all the rates are of silanes and germanes, and none is of Mo, W, Ru, Rh or Ir, nor of an exchange between centres, a silylation, an addition to an oxo or a transfer of O.", "In 47 random cases with a rate, most of them small, a separate search from other random starts gave one over ten times higher in 1 (2%), by 300,000 times, and over ten times lower in 2.", "DFT refines only the potential's lowest saddle for a stage, unless that fails. "], "molecules": {"Cu(P(CH3)3)(acac)": {"spin": "singlet", "reacting_bonds": ["C–H 1.10 Å, order 0.96"], "charges_e": ["Cu +0.29", "C -0.12"], "dipole_D": 3.92, "symmetry_number": 1}, "H": {"spin": "doublet", "dipole_D": 0.0, "symmetry_number": 1}, "Cu(CH3C(O)CHC(CH2)O)(P(CH3)3)": {"spin": "doublet", "charges_e": ["Cu +0.28"], "dipole_D": 3.6, "symmetry_number": 1}, "H2": {"spin": "singlet", "reacting_bonds": ["H–H 0.76 Å, order 1.00"], "dipole_D": 0.0, "symmetry_number": 2}}, "reaction_enthalpy_at_298_K_kJ_mol": {"ωB97M-V": -34.9, "PW6B95-D3(BJ)": -42.7, "PBE0-D3(BJ)": -35.3, "r²SCAN-D4": -57.3, "range": "22.4 kJ/mol, 53% of their mean size", "signs": "agree"}, "of_which_zero_point_kJ_mol": -8.8, "reaction_entropy_at_298_K_J_mol_K": 18.2, "ωB97M-V_reaction_free_energy_at_1_bar_kJ_mol": {"100 °C": -42.0, "200 °C": -44.3, "300 °C": -46.8, "400 °C": -49.4}, "paths": [{"whole_spin": "doublet", "tries": 224, "path": "The lowest found. A lower one may exist.", "stages": [{"saddle_between": "the reactants' complex and the products' complex, by descents on the potential, whose saddle is like this one", "imaginary_mode_cm-1": "1462i", "enthalpy_over_the_free_reactants_at_298_K_kJ_mol": {"ωB97M-V": 28.4, "PW6B95-D3(BJ)": 17.6, "PBE0-D3(BJ)": 13.6, "r²SCAN-D4": -4.5, "range": "32.9 kJ/mol, 205% of their mean size", "signs": "differ"}, "of_which_zero_point_kJ_mol": -6.5, "entropy_at_298_K_J_mol_K": -93.1, "parting": ["C–H 1.32 Å, order 0.51"], "forming": ["H–H 0.96 Å, order 0.48"], "charge_on_the_first_reactants_atoms_e": 0.02, "spin_on_them": 0.55, "structure_Å": "Cu 0.00 0.00 0.00; C 4.26 -0.28 -0.05; H 4.49 0.79 0.04; H 4.97 -0.86 0.56; H 4.38 -0.55 -1.11; C 2.82 -0.51 0.36; O 1.96 0.13 -0.32; C 2.55 -1.39 1.43; H 3.40 -1.86 1.91; C 1.27 -1.72 1.93; C 1.20 -2.71 3.04; H 0.31 -2.61 3.67; H 2.13 -2.89 3.60; H 0.98 -3.87 2.45; O 0.15 -1.28 1.51; C -3.30 0.11 -0.79; H -3.54 0.02 0.28; H -4.10 0.67 -1.30; H -3.24 -0.90 -1.20; P -1.69 0.94 -0.97; C -2.05 2.63 -0.40; H -2.25 2.62 0.68; H -1.16 3.27 -0.57; H -2.91 3.06 -0.93; C -1.56 1.15 -2.77; H -2.45 1.65 -3.19; H -1.45 0.16 -3.25; H -0.66 1.74 -3.01; H 0.82 -4.72 2.03"}]}], "rates": {"°C": [100, 200, 300, 400], "log10_rate_constant_cm3_per_molecule_and_s": {"ωB97M-V": [-14.6, -13.8, -13.3, -12.8], "PW6B95-D3(BJ)": [-13.1, -12.7, -12.3, -12.0], "PBE0-D3(BJ)": [-12.6, -12.2, -11.9, -11.7], "r²SCAN-D4": [-10.9, -10.8, -10.7, -10.7], "range": [3.7, 3.0, 2.6, 2.1]}, "ωB97M-V_log10_chance_per_collision": [-5.9, -5.2, -4.7, -4.3], "ωB97M-V_limited_at_300_°C_by": "a saddle", "ωB97M-V_tunnelling_factor_at_the_highest_saddle": [4.4, 2.4, 1.8, 1.6]}, "run_times": ["search over shapes, conformers and spins, with the learned potential OrbMol-v2, 2 runs (27 to 28 atoms): 67 to 76 s each on 16 vCPUs (AMD EPYC).", "ωB97X-D3(BJ) relaxations and vibrations, and single points in four functionals, in PySCF, 2 runs (27 to 28 atoms): 3,054 to 4,859 s each on 16 vCPUs (AMD EPYC).", "ωB97X-D3(BJ) relaxations and vibrations, and single points in four functionals, in PySCF, 2 runs (1 to 2 atoms): 3 to 8 s each on 4 vCPUs (AMD EPYC).", "search over shapes, conformers and spins, with the learned potential OrbMol-v2 (2 atoms): 12 s on 4 vCPUs (Intel Xeon).", "search for a reaction's path, with the learned potential OrbMol-v2, 2 runs (29 atoms): 706 to 719 s each on 16 vCPUs (AMD EPYC).", "ωB97X-D3(BJ) saddle search and vibrations, and single points in four functionals, in PySCF (29 atoms): 4,642 s on 16 vCPUs (AMD EPYC)."]}